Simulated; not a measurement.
{"formula": "RaGdAgSe3", "space_group": "Cmcm", "property": "Bader charges", "method": {"name": "r²SCAN+rVV10, with Bader's analysis of the density", "program": "our DFT code", "known_error": "In our tests on over 100 crystals, our DFT code's and VASP's mean charges of an element differed by 0.01 e in the median, and by about 0.3 e at most, in perchlorates, where our DFT code's match a calculation with all the electrons."}, "notes": ["Sites are numbered by element in the order of the structure's list, and are given only where an element's atoms differ by 0.05 e or more.", "A Bader charge is not an oxidation state: in a salt it's usually smaller, and in an alloy it also counts how the atoms share the space.", "Our own script averages the atoms' charges, and gives any maximum of the density on a bond between two like atoms of a non-metal or metalloid to those atoms.", "The values leave out spin–orbit coupling.", "The remaining notes are on the crystal's structure and ground state.", "Nearly all the compounds of Ra from which the hull is built are copies of like elements' compounds, so a missing competing phase is likelier than usual.", "The gap in r²SCAN+rVV10 is typically 20 to 30% too narrow, by our tests.", "r²SCAN+rVV10 can choose the wrong magnetic order, or give one to a crystal that really has none."], "structure": {"cell": {"a": 4.312, "b": 14.391, "c": 10.788}, "sites": [["Ag", "4c", 0, 0.4673, 0.25], ["Ra", "4c", 0, 0.7487, 0.25], ["Gd", "4a", 0, 0, 0], ["Se", "4c", 0, 0.0741, 0.25], ["Se", "8f", 0, 0.3652, 0.049]], "relaxed_in": "r²SCAN+rVV10", "starting_structure": "a guess, made by putting other elements into another crystal's structure, with its cell estimated from like compounds, by learned potentials and a fit to DFT's volumes"}, "values": {"mean_charges_e": {"Ag": 0.13, "Ra": 1.5, "Gd": 1.86, "Se": -1.16}, "charges_of_unlike_sites_e": {"Se1": -1.11, "Se2": -1.19}, "mean_basin_volumes_Å3": {"Ag": 20.4, "Ra": 30.6, "Gd": 17.4, "Se": 33.0}}, "ground_state": {"method": "r²SCAN+rVV10", "program": "our DFT code", "energy_above_hull_meV_per_atom": 0, "magnetic_order": "antiferromagnetic"}, "run_times": {"this_property": ["Our DFT code, r²SCAN+rVV10 single point with Bader charges (24 atoms, 72 k-points, spin-polarised): 3.9 min on 16 vCPUs (Intel Xeon)."]}}